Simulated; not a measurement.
{"material": "C2/m As₂Te₃(001) on Fm-3m K₂SnCl₆(110)", "family": "junctions of semiconductors and insulators", "design": {"substrate": "K2SnCl6", "film": "As2Te3", "fit": 1}, "method": "One abrupt interface between two stoichiometric slabs in vacuum, at 0 K, with the film strained to the substrate. Indices are on the axes of each space group's standard setting. Each crystal was relaxed beforehand in r²SCAN+rVV10 in VASP. The learned potential PET-MAD ranked its faces and endings, and with D3 chose the arrangement, and but for magnetic metals and some other magnets set the film's thinning and inner displacements and each slab's far face, which DFT holds as they are. r²SCAN+rVV10 in our DFT code (PAW, 480 eV, dipole correction) relaxed up to 6 Å on each side of the interface, and the same atoms of each slab alone, for up to three pairs of endings. The values are those of the pair with the highest work of separation less the cost of its two cuts, which is the potential's less what the bare slabs gain in DFT. Band edges are those of the unstrained bulk crystals in HSE06, plus any spin–orbit shift from r²SCAN in VASP, lined up by the atoms' potentials in each slab's middle, and followed to the interface along any field there.", "check_against_measurements": {"summary": "The valence offsets were compared with published measurements on 103 pairs, whatever face was measured, and the conduction offsets on 40, many of them derived from measured gaps. They were 0.91 and 0.93 eV off (root mean square). Half of the valence offsets were within 0.38 eV, but 19 missed by over 1 eV, and the worst by 3.9 eV. Sorted afterwards, those with a face that is said to be made neutral by a partly filled plane, or with a warning of a field, did no better than predicting no change, and those with a gap of over 6 eV were about 1.2 eV off. The work and the dipole are unchecked. About a fifth of the library was added after this comparison: most of its magnets, ordered alloys and semimetals, every crystal of over 24 atoms, and those with Pr, Nd or a noble gas.", "properties": {"valence offset": {"bar": "missed, with a mean error in a change of 0.92 eV, against a bar of 0.35 and 1.76 for predicting no change", "least_change_taken_as_resolved": "0.95 eV"}, "conduction offset": {"bar": "missed, with a mean error in a change of 0.70 eV, against a bar of 0.35 and 1.42 for predicting no change", "least_change_taken_as_resolved": "0.95 eV"}}}, "known_limit": "Our DFT code often warns that a k-mesh, which is shifted off Γ, lacks the crystal's symmetry. For 107 bulk crystals with that warning, the HSE06 gaps were within 0.1 eV of VASP's. Its effect on the slabs is untested.", "warnings": ["Spin–orbit coupling may close or invert As₂Te₃'s gap, which these edges don't allow for, so they may be out by a few tenths of an eV.", "Nothing tests how far the two crystals would react in time, or whether this interface could be grown. Other faces, endings or oxygen contents can give very different values."], "caution": "Some of these results are doubtful; see the notes after them.", "substrate": {"formula": "K2SnCl6", "space_group": "Fm-3m", "lattice_lengths_A": [9.881, 9.881, 9.881], "face": "(110)", "cells_in_the_ending": 1, "outer_planes_before_relaxing": "Cl₂, K₂SnCl₂ at 1.7 Å (the cut goes through a plane of Cl₄, and leaves it partly filled, with Cl₂)", "on_the_relaxed_bare_face": "each element's outermost atom lies at a depth of 0.0 Å for Cl, 1.6 Å for Sn and 1.9 Å for K", "hse06_gap_eV": 3.7, "r2scan_rvv10_gap_without_spin_orbit_coupling_eV": 2.86, "spin_orbit_coupling_included": true, "bare_ionisation_energy_eV": 8.25, "bare_electron_affinity_eV": 4.55}, "film": {"formula": "As2Te3", "space_group": "C2/m", "lattice_lengths_A": [14.653, 4.022, 10.022], "face": "(001)", "cells_in_the_ending": 1, "outer_planes_before_relaxing": "As, Te at 1.0 Å, Te at 1.5 Å, As at 3.0 Å", "on_the_relaxed_bare_face": "each element's outermost atom lies at a depth of 0.0 Å for As and 0.8 Å for Te", "note": "The lattice lengths are the unstrained crystal's, and the bare levels the strained film's.", "hse06_gap_eV": 0.67, "r2scan_rvv10_gap_without_spin_orbit_coupling_eV": 0.57, "spin_orbit_coupling_included": true, "bare_ionisation_energy_eV": 4.85, "bare_electron_affinity_eV": 4.18}, "fit": "5 cells of As₂Te₃(001) on 2 of K₂SnCl₆(110), with [150] along [1-1-2], in 138.1 Å² and 258 atoms; the film is strained by −1.7% and −4.6% in the plane and +2.4% along its normal", "values": {"valence_offset_eV": 3.41, "conduction_offset_eV": 0.38, "work_of_separation_J_per_m2": 0.14, "shortest_distance_across_A": 3.19, "interface_dipole_eV": 0.01, "alignment": "staggered (type II), with the lower conduction edge in K₂SnCl₆ and the higher valence edge in As₂Te₃"}, "standard_errors": {"valence_offset_eV": 0.2, "conduction_offset_eV": 0.2, "interface_dipole_eV": 0.2}, "definitions": {"valence_offset_eV": "The film's valence edge less the substrate's.", "conduction_offset_eV": "The film's conduction edge less the substrate's.", "work_of_separation_J_per_m2": "The energy to part the interface into two relaxed slabs, with the film still strained.", "shortest_distance_across_A": "The shortest distance between an atom of the substrate and one of the film.", "interface_dipole_eV": "How far joining raises the film's levels against the substrate's, from where a common vacuum level puts them.", "standard_errors": "Rough allowances for tied endings, a field in a slab, charge in r²SCAN's bands or a semimetal's gap on the k-mesh. They aren't statistical, and leave out the method's own error."}, "search": ["the learned potential PET-MAD, with D3's dispersion, relaxed 32 placings, and has a work of separation of 0.22 J/m² for this one", "K₂SnCl₆ ends, before relaxing and in one cell of its face, in Cl₂, K₂SnCl₂ at 1.7 Å (the cut goes through a plane of Cl₄, and leaves it partly filled, with Cl₂)", "As₂Te₃ ends, before relaxing and in one cell of its face, in As, Te at 1.0 Å, Te at 1.5 Å, As at 3.0 Å"], "other_endings": [], "bonding": "shortest distance across 3.19 Å (As–Cl, the film's atom first); contacts within 1.17 times their covalent radii and 0.7 Å of both atoms' shortest: none", "structure": {"cell_A": [[6.987, 9.881, 0.0], [-6.987, 9.881, 0.0], [0.0, 0.0, 67.2]], "symbols": "Cl Cl K K Sn Cl Cl Cl Cl Cl Cl K K Sn Cl Cl Cl Cl Cl Cl K K Sn Cl Cl Cl Cl Cl Cl K K Sn Cl Cl Cl Cl Cl Cl K K Sn Cl Cl Cl Cl Cl Cl K K Sn Cl Cl Cl Cl Cl Cl K K Sn Cl Cl Cl Cl Cl Cl K K Sn Cl Cl Cl Cl Cl Cl K K Sn Cl Cl Cl Cl Cl Cl K K Sn Cl Cl Cl Cl Cl Cl K K Sn Cl Cl Cl Cl Cl Cl K K Sn Cl Cl Cl Cl As Te Te As Te Te As Te Te As As Te Te As Te Te As Te Te As As Te Te As Te Te As Te Te As As Te Te As Te Te As Te Te As As Te Te As Te Te As Te Te As As Te Te As Te Te As Te Te As As Te Te As Te Te As Te Te As As Te Te As Te Te As Te Te As As Te Te As Te Te As Te Te As As Te Te As Te Te As Te Te As As Te Te As Te Te As Te Te As As Te Te As Te Te As Te Te As As Te Te As Te Te As Te Te As As Te Te As Te Te As Te Te As As Te Te As Te Te As Te Te As", "substrate_atoms": 108, "positions_from_the_learned_potential_A": [[1.7, 4.95, 7.49], [-1.7, 14.82, 7.49], [-0.0, 7.16, 9.41], [-0.01, 2.73, 9.4], [3.49, 4.94, 9.09], [-3.5, 12.38, 9.19], [3.5, 7.38, 9.19], [-1.82, 14.82, 10.92], [1.81, 4.94, 10.92], [-1.7, 9.89, 10.91], [-5.29, 9.88, 10.91], [-3.5, 12.38, 12.65], [3.49, 7.38, 12.65], [-0.0, 0.0, 12.67], [-0.01, 7.44, 12.69], [0.01, 2.44, 12.69], [1.72, 9.88, 14.38], [5.26, 9.88, 14.38], [1.77, 4.94, 14.43], [-1.77, 14.82, 14.43], [-0.0, 7.41, 16.15], [0.0, 2.47, 16.15], [3.49, 4.94, 16.15], [-3.49, 12.38, 16.15], [3.49, 7.38, 16.15], [-1.77, 14.82, 17.88], [1.77, 4.94, 17.88], [5.26, 9.88, 17.92], [1.72, 9.88, 17.92], [-3.49, 12.35, 19.65], [3.49, 7.41, 19.65], [0.0, 0.0, 19.65], [-0.0, 7.44, 19.65], [-0.0, 2.44, 19.65], [-5.26, 9.88, 21.37], [-1.72, 9.88, 21.37], [1.77, 4.94, 21.42], [-1.77, 14.82, 21.42], [0.02, 7.41, 22.99], [0.04, 2.45, 22.99], [3.48, 4.95, 23.13], [-3.47, 12.38, 23.15], [3.48, 7.41, 23.1], [-1.82, 14.88, 24.89], [1.77, 4.96, 24.9], [-1.6, 9.57, 24.96], [-5.24, 9.88, 24.94], [-3.46, 12.12, 26.32], [3.57, 7.62, 26.28], [0.04, 19.66, 26.71], [0.36, 7.63, 27.17], [0.2, 2.33, 26.98], [-5.13, 9.41, 28.32], [-1.77, 10.12, 28.35], [1.7, 14.83, 7.49], [-1.7, 4.94, 7.49], [-0.0, 17.04, 9.41], [-0.01, 12.61, 9.4], [3.49, 14.82, 9.09], [3.48, 12.38, 9.19], [-3.49, 7.38, 9.19], [-1.82, 4.94, 10.92], [1.81, 14.83, 10.92], [5.28, 9.89, 10.91], [1.7, 9.88, 10.91], [3.49, 12.38, 12.65], [-3.5, 7.38, 12.65], [-0.0, 9.88, 12.67], [-0.01, 17.32, 12.69], [0.01, 12.32, 12.69], [-5.26, 9.88, 14.38], [-1.72, 9.88, 14.38], [1.77, 14.82, 14.43], [-1.77, 4.94, 14.43], [-0.0, 17.29, 16.15], [-0.0, 12.35, 16.15], [3.49, 14.82, 16.15], [3.49, 12.38, 16.15], [-3.49, 7.38, 16.15], [-1.77, 4.94, 17.88], [1.77, 14.82, 17.88], [-1.72, 9.88, 17.92], [-5.26, 9.88, 17.92], [3.49, 12.35, 19.65], [-3.49, 7.41, 19.65], [0.0, 9.88, 19.65], [0.0, 17.32, 19.65], [0.0, 12.32, 19.65], [1.72, 9.88, 21.37], [5.26, 9.88, 21.37], [1.77, 14.82, 21.42], [-1.77, 4.94, 21.42], [-0.0, 17.3, 23.01], [0.01, 12.33, 23.0], [-3.48, 4.94, 23.13], [3.51, 12.38, 23.12], [-3.51, 7.38, 23.12], [-1.75, 4.97, 24.92], [1.84, 14.8, 24.93], [5.37, 10.04, 24.91], [1.77, 9.91, 24.98], [3.63, 12.28, 26.32], [-3.5, 7.49, 26.34], [0.05, 10.01, 26.73], [-0.07, 17.24, 26.43], [-0.22, 12.4, 26.32], [1.83, 10.62, 28.34], [5.21, 9.67, 28.33], [0.06, 9.0, 59.71], [4.57, 7.02, 58.91], [1.06, 7.02, 58.21], [5.31, 9.0, 56.89], [2.84, 9.01, 55.74], [-0.7, 16.91, 55.09], [3.79, 7.04, 53.94], [1.17, 6.98, 52.47], [4.67, 9.0, 51.97], [2.25, 8.97, 50.93], [-0.96, 16.95, 49.64], [3.61, 7.05, 48.62], [0.13, 7.09, 48.12], [4.49, 9.0, 46.63], [2.02, 8.99, 45.48], [-1.49, 16.94, 44.88], [3.02, 7.04, 43.72], [0.4, 6.98, 42.24], [3.9, 9.0, 41.74], [1.48, 8.97, 40.71], [-1.73, 16.95, 39.41], [2.83, 7.05, 38.39], [6.34, 9.06, 37.89], [3.72, 9.0, 36.4], [1.24, 9.04, 35.27], [4.69, 7.03, 34.63], [2.2, 7.03, 33.5], [-0.53, 7.04, 32.22], [2.98, 8.96, 31.51], [0.51, 8.94, 30.66], [0.06, 12.95, 59.71], [4.57, 10.98, 58.91], [1.06, 10.97, 58.21], [-1.68, 3.07, 56.89], [2.84, 12.96, 55.74], [-0.7, 1.1, 55.09], [3.79, 10.99, 53.94], [1.17, 10.94, 52.47], [4.67, 12.95, 51.97], [2.25, 12.92, 50.93], [6.03, 11.02, 49.64], [3.61, 11.0, 48.62], [0.13, 11.04, 48.12], [4.49, 12.95, 46.63], [2.02, 12.94, 45.48], [5.5, 11.01, 44.88], [3.02, 10.99, 43.72], [0.4, 10.94, 42.24], [3.9, 12.95, 41.74], [1.48, 12.92, 40.71], [5.26, 11.02, 39.41], [2.83, 11.0, 38.39], [-0.64, 3.13, 37.89], [3.72, 12.95, 36.4], [1.24, 13.0, 35.25], [4.69, 10.98, 34.62], [2.21, 10.99, 33.45], [-0.48, 10.98, 32.08], [2.99, 12.95, 31.39], [0.51, 12.95, 30.55], [0.06, 16.91, 59.71], [-2.42, 5.05, 58.91], [1.06, 14.93, 58.21], [-1.68, 7.03, 56.89], [-4.15, 7.04, 55.74], [-0.7, 5.05, 55.09], [-3.2, 5.06, 53.94], [1.17, 14.89, 52.47], [-2.32, 7.02, 51.97], [-4.74, 6.99, 50.93], [-0.96, 5.1, 49.64], [-3.38, 5.07, 48.62], [0.13, 14.99, 48.12], [-2.5, 7.02, 46.63], [2.02, 16.9, 45.48], [-1.49, 5.08, 44.88], [3.02, 14.94, 43.72], [0.4, 14.89, 42.24], [-3.09, 7.02, 41.74], [1.48, 16.87, 40.71], [-1.73, 5.1, 39.41], [2.83, 14.95, 38.39], [-0.64, 7.09, 37.89], [-3.27, 7.02, 36.4], [1.25, 16.91, 35.24], [-2.3, 5.06, 34.64], [2.22, 14.94, 33.42], [-0.48, 14.95, 32.05], [-3.99, 7.05, 31.39], [0.52, 16.95, 30.55], [0.06, 1.1, 59.71], [-2.42, 9.0, 58.91], [-5.92, 9.0, 58.21], [-1.68, 10.98, 56.89], [-4.15, 10.99, 55.74], [-0.7, 9.0, 55.09], [-3.2, 9.01, 53.94], [-5.81, 8.96, 52.47], [-2.32, 10.98, 51.97], [-4.74, 10.95, 50.93], [-0.96, 9.05, 49.64], [-3.38, 9.02, 48.62], [0.13, 18.94, 48.12], [-2.5, 10.97, 46.63], [-4.97, 10.97, 45.48], [-1.49, 9.03, 44.88], [-3.97, 9.01, 43.72], [0.4, 18.84, 42.24], [-3.09, 10.98, 41.74], [-5.51, 10.95, 40.71], [-1.73, 9.05, 39.41], [-4.15, 9.02, 38.39], [-0.64, 11.04, 37.89], [-3.27, 10.97, 36.4], [-5.75, 10.97, 35.26], [-2.3, 9.02, 34.62], [-4.77, 9.02, 33.44], [-0.47, 18.91, 32.08], [-4.02, 11.06, 31.49], [0.49, 1.2, 30.65], [0.06, 5.05, 59.71], [-2.42, 12.95, 58.91], [1.06, 3.07, 58.21], [-1.68, 14.93, 56.89], [2.84, 5.06, 55.74], [-0.7, 12.95, 55.09], [-3.2, 12.97, 53.94], [1.17, 3.03, 52.47], [-2.32, 14.93, 51.97], [2.25, 5.02, 50.93], [-0.96, 13.0, 49.64], [-3.38, 12.97, 48.62], [0.13, 3.13, 48.12], [-2.5, 14.92, 46.63], [2.02, 5.04, 45.48], [-1.49, 12.98, 44.88], [-3.97, 12.97, 43.72], [0.4, 3.03, 42.24], [-3.09, 14.93, 41.74], [1.48, 5.02, 40.71], [-1.73, 13.0, 39.41], [-4.15, 12.97, 38.39], [-0.64, 14.99, 37.89], [-3.27, 14.92, 36.4], [1.22, 5.07, 35.34], [-2.3, 12.97, 34.63], [-4.79, 12.97, 33.5], [-0.53, 3.11, 32.21], [2.93, 5.07, 31.47], [0.45, 5.08, 30.68]], "relaxed_positions_A": [[1.7, 4.95, 7.49], [-1.7, 14.82, 7.49], [-0.0, 7.16, 9.41], [-0.01, 2.73, 9.4], [3.49, 4.94, 9.09], [-3.5, 12.38, 9.19], [3.5, 7.38, 9.19], [-1.82, 14.82, 10.92], [1.81, 4.94, 10.92], [-1.7, 9.89, 10.91], [-5.29, 9.88, 10.91], [-3.5, 12.38, 12.65], [3.49, 7.38, 12.65], [-0.0, 0.0, 12.67], [-0.01, 7.44, 12.69], [0.01, 2.44, 12.69], [1.72, 9.88, 14.38], [5.26, 9.88, 14.38], [1.77, 4.94, 14.43], [-1.77, 14.82, 14.43], [0.0, 7.41, 16.15], [0.0, 2.47, 16.15], [3.49, 4.94, 16.15], [-3.49, 12.38, 16.15], [3.49, 7.38, 16.15], [-1.77, 14.82, 17.88], [1.77, 4.94, 17.88], [5.26, 9.88, 17.92], [1.72, 9.88, 17.92], [-3.49, 12.35, 19.65], [3.49, 7.41, 19.65], [0.0, 0.0, 19.65], [0.0, 7.44, 19.65], [0.0, 2.44, 19.65], [-5.26, 9.88, 21.37], [-1.72, 9.88, 21.37], [1.77, 4.94, 21.42], [-1.77, 14.82, 21.42], [0.04, 7.43, 23.1], [0.04, 2.44, 23.11], [3.49, 4.96, 23.14], [-3.47, 12.39, 23.15], [3.47, 7.4, 23.09], [-1.81, 14.9, 24.88], [1.76, 4.96, 24.89], [-1.62, 9.61, 24.94], [-5.26, 9.88, 24.88], [-3.48, 12.07, 26.4], [3.55, 7.66, 26.36], [0.04, 19.67, 26.69], [0.32, 7.6, 27.03], [0.14, 2.35, 26.84], [-5.11, 9.51, 28.25], [-1.76, 10.07, 28.34], [1.7, 14.83, 7.49], [-1.7, 4.94, 7.49], [-0.0, 17.04, 9.41], [-0.01, 12.61, 9.4], [3.49, 14.82, 9.09], [3.48, 12.38, 9.19], [-3.49, 7.38, 9.19], [-1.82, 4.94, 10.92], [1.81, 14.83, 10.92], [5.28, 9.89, 10.91], [1.7, 9.88, 10.91], [3.49, 12.38, 12.65], [-3.5, 7.38, 12.65], [-0.0, 9.88, 12.67], [-0.01, 17.32, 12.69], [0.01, 12.32, 12.69], [-5.26, 9.88, 14.38], [-1.72, 9.88, 14.38], [1.77, 14.82, 14.43], [-1.77, 4.94, 14.43], [0.0, 17.29, 16.15], [0.0, 12.35, 16.15], [3.49, 14.82, 16.15], [3.49, 12.38, 16.15], [-3.49, 7.38, 16.15], [-1.77, 4.94, 17.88], [1.77, 14.82, 17.88], [-1.72, 9.88, 17.92], [-5.26, 9.88, 17.92], [3.49, 12.35, 19.65], [-3.49, 7.41, 19.65], [0.0, 9.88, 19.65], [0.0, 17.32, 19.65], [0.0, 12.32, 19.65], [1.72, 9.88, 21.37], [5.26, 9.88, 21.37], [1.77, 14.82, 21.42], [-1.77, 4.94, 21.42], [-0.0, 17.31, 23.09], [0.01, 12.32, 23.08], [-3.48, 4.94, 23.14], [3.53, 12.39, 23.11], [-3.52, 7.38, 23.11], [-1.75, 4.98, 24.9], [1.83, 14.79, 24.91], [5.35, 9.98, 24.88], [1.74, 9.93, 24.92], [3.67, 12.23, 26.36], [-3.48, 7.52, 26.4], [0.04, 10.01, 26.73], [-0.04, 17.24, 26.43], [-0.24, 12.4, 26.32], [1.85, 10.54, 28.28], [5.22, 9.7, 28.31], [-0.03, 9.01, 59.69], [4.49, 7.03, 58.88], [0.98, 7.03, 58.18], [5.23, 9.01, 56.86], [2.75, 9.02, 55.71], [-0.78, 16.91, 55.06], [3.71, 7.04, 53.92], [1.09, 6.99, 52.44], [4.59, 9.01, 51.94], [2.17, 8.98, 50.91], [-1.04, 16.96, 49.61], [3.52, 7.05, 48.59], [0.05, 7.09, 48.09], [4.41, 9.0, 46.6], [1.93, 9.0, 45.45], [-1.57, 16.94, 44.85], [2.94, 7.04, 43.69], [0.32, 6.99, 42.22], [3.82, 9.01, 41.72], [1.4, 8.98, 40.68], [-1.81, 16.96, 39.39], [2.75, 7.05, 38.37], [6.26, 9.07, 37.86], [3.64, 9.0, 36.38], [1.19, 9.03, 35.18], [4.65, 7.03, 34.66], [2.22, 7.03, 33.47], [-0.5, 7.03, 32.26], [3.01, 8.97, 31.5], [0.52, 8.93, 30.69], [-0.03, 12.96, 59.69], [4.49, 10.98, 58.88], [0.98, 10.98, 58.18], [-1.76, 3.08, 56.86], [2.75, 12.97, 55.71], [-0.78, 1.1, 55.06], [3.71, 11.0, 53.92], [1.09, 10.94, 52.44], [4.59, 12.96, 51.94], [2.17, 12.93, 50.91], [5.95, 11.03, 49.61], [3.52, 11.0, 48.59], [0.05, 11.04, 48.09], [4.41, 12.95, 46.6], [1.93, 12.95, 45.45], [5.41, 11.01, 44.85], [2.94, 11.0, 43.69], [0.32, 10.94, 42.22], [3.82, 12.96, 41.72], [1.4, 12.93, 40.68], [5.17, 11.03, 39.39], [2.75, 11.0, 38.37], [-0.72, 3.14, 37.86], [3.64, 12.95, 36.38], [1.19, 12.98, 35.16], [4.65, 10.98, 34.66], [2.23, 10.98, 33.42], [-0.46, 10.98, 32.13], [3.01, 12.95, 31.38], [0.53, 12.96, 30.58], [-0.03, 16.91, 59.69], [-2.5, 5.05, 58.88], [0.98, 14.93, 58.18], [-1.76, 7.03, 56.86], [-4.23, 7.04, 55.71], [-0.78, 5.05, 55.06], [-3.28, 5.07, 53.92], [1.09, 14.89, 52.44], [-2.4, 7.03, 51.94], [-4.82, 7.0, 50.91], [-1.04, 5.1, 49.61], [-3.46, 5.08, 48.59], [0.05, 15.0, 48.09], [-2.58, 7.03, 46.6], [1.93, 16.9, 45.45], [-1.57, 5.08, 44.85], [2.94, 14.95, 43.69], [0.32, 14.89, 42.22], [-3.17, 7.03, 41.72], [1.4, 16.88, 40.68], [-1.81, 5.1, 39.39], [2.75, 14.96, 38.37], [-0.72, 7.09, 37.86], [-3.35, 7.03, 36.38], [1.19, 16.92, 35.15], [-2.34, 5.06, 34.67], [2.23, 14.94, 33.41], [-0.46, 14.95, 32.11], [-3.98, 7.06, 31.38], [0.53, 16.93, 30.58], [-0.03, 1.1, 59.69], [-2.5, 9.01, 58.88], [-6.0, 9.0, 58.18], [-1.76, 10.98, 56.86], [-4.23, 10.99, 55.71], [-0.78, 9.01, 55.06], [-3.28, 9.02, 53.92], [-5.89, 8.97, 52.44], [-2.4, 10.98, 51.94], [-4.82, 10.95, 50.91], [-1.04, 9.05, 49.61], [-3.46, 9.03, 48.59], [0.05, 18.95, 48.09], [-2.58, 10.98, 46.6], [-5.05, 10.97, 45.45], [-1.57, 9.04, 44.85], [-4.05, 9.02, 43.69], [0.32, 18.85, 42.22], [-3.17, 10.98, 41.72], [-5.59, 10.95, 40.68], [-1.81, 9.05, 39.39], [-4.23, 9.03, 38.37], [-0.72, 11.04, 37.86], [-3.35, 10.98, 36.38], [-5.8, 10.98, 35.17], [-2.33, 9.02, 34.66], [-4.75, 9.02, 33.42], [-0.45, 18.91, 32.13], [-3.99, 11.05, 31.48], [0.5, 1.2, 30.69], [-0.03, 5.06, 59.69], [-2.5, 12.96, 58.88], [0.98, 3.08, 58.18], [-1.76, 14.94, 56.86], [2.75, 5.07, 55.71], [-0.78, 12.96, 55.06], [-3.28, 12.97, 53.92], [1.09, 3.04, 52.44], [-2.4, 14.94, 51.94], [2.17, 5.02, 50.91], [-1.04, 13.01, 49.61], [-3.46, 12.98, 48.59], [0.05, 3.14, 48.09], [-2.58, 14.93, 46.6], [1.93, 5.04, 45.45], [-1.57, 12.99, 44.85], [-4.05, 12.97, 43.69], [0.32, 3.04, 42.22], [-3.17, 14.94, 41.72], [1.4, 5.02, 40.68], [-1.81, 13.01, 39.39], [-4.23, 12.98, 38.37], [-0.72, 15.0, 37.86], [-3.35, 14.93, 36.38], [1.18, 5.07, 35.25], [-2.33, 12.97, 34.66], [-4.77, 12.97, 33.47], [-0.5, 3.11, 32.27], [2.95, 5.07, 31.41], [0.46, 5.07, 30.69]], "largest_force_eV_per_A": 0.02}, "notes_on_the_results": {"warnings": ["K₂SnCl₆'s bare levels, and so the dipole, are those of its partly filled plane, and may be far from a real surface's. So may the line-up, where the crystals hardly bond.", "In r²SCAN's narrower gaps the two crystals' bands overlap, so charge that passes between them may make the offsets too small."]}, "run_times": ["structure search with the learned potential PET-MAD and D3 (258 atoms): 973 s on 16 vCPUs (AMD EPYC).", "r²SCAN+rVV10 potentials and edges of a bulk crystal in our DFT code, 2 runs (9 to 10 atoms): 5 to 6 s each on 16 vCPUs (AMD EPYC).", "HSE06 band edges of a bulk crystal in our DFT code, 2 runs (9 to 10 atoms): 8 to 19 s each on 16 vCPUs (AMD EPYC).", "r²SCAN+rVV10 relaxation of a slab in our DFT code, 3 runs (108 to 258 atoms): 104 to 1,663 s each on 16 vCPUs (AMD EPYC).", "r²SCAN+rVV10 single point of a slab in our DFT code, 3 runs (108 to 258 atoms): 56 to 529 s each on 16 vCPUs (AMD EPYC)."]}